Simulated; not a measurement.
{"series": "Diffusion of Cl in place of Ir, with one Ir vacancy, along grain boundaries of IrAl (CsCl type)", "what_changes": "the boundary", "about": "These values are gathered from the members' own records, and the series may have further members that aren't given here. A pair of members is compared in the methods that have both. The methods disagree on it if two put it in opposite orders, each by more than any stated margin, and it's otherwise too close to tell if one is within that margin. Signs are counted likewise. A percentage is null where the mean size is within the margin. Agreement between methods doesn't show that they're right.", "quantities": [{"quantity": "migration barrier in the easiest direction, in eV", "methods_and_checks": ["r²SCAN forms and saddles in the DFT code, from a learned potential's search, with the other methods as single points on those structures, scaled to their own lattices. They're at 0 K, with one defect in a small periodic cell. Each migration barrier counts from the lowest state in its own cell, so a boundary that binds the mover can have a higher one than the crystal and still carry more. A migration barrier leaves out the cost of forming the defect. Antisites weren't sought beside a guest, while one of the host's own defects stands for any small group that was found with that atom less or more. Too few measurements could be compared to pass or fail our migration barriers in conducting compounds. The mean error of r²SCAN was 1.56 eV for 3 loosely measured activation energies of guests in films of TiN (205% of their size, with all of ours too high). Such measurements disagree widely, and a film may have open gaps between its grains."], "members": [{"member": "Σ3 (112)[1-10] symmetric tilt boundary", "note": "At the boundary a lone Ir vacancy's lowest route passes through antisites in r²SCAN. Those weren't sought systematically beside the guest, so the guest's barrier may be too high, and its values don't compare with that vacancy's. In the perfect crystal a lone Ir vacancy's lowest route passes through antisites in r²SCAN. Those weren't sought systematically beside the guest, so the guest's barrier may be too high, and its values don't compare with that vacancy's.", "r²SCAN": 4.75, "PBEsol": 4.57, "RPBE": 4.35}, {"member": "Σ5 (310)[001] symmetric tilt boundary", "note": "At the boundary a lone Ir vacancy's lowest route passes through antisites in r²SCAN. Those weren't sought systematically beside the guest, so the guest's barrier may be too high, and its values don't compare with that vacancy's. In the perfect crystal a lone Ir vacancy's lowest route passes through antisites in r²SCAN. Those weren't sought systematically beside the guest, so the guest's barrier may be too high, and its values don't compare with that vacancy's.", "r²SCAN": 3.08, "PBEsol": 2.6, "RPBE": 2.68}, {"member": "Σ3 (111)[1-10] symmetric tilt boundary", "note": "At the boundary a lone Ir vacancy's lowest route passes through antisites in r²SCAN. Those weren't sought systematically beside the guest, so the guest's barrier may be too high, and its values don't compare with that vacancy's. In the perfect crystal a lone Ir vacancy's lowest route passes through antisites in r²SCAN. Those weren't sought systematically beside the guest, so the guest's barrier may be too high, and its values don't compare with that vacancy's.", "r²SCAN": 3.22, "PBEsol": 3.1, "RPBE": 2.98}], "agreement": {"margin": 0.05, "all methods": {"on_each_member's_sign": {"agree": 3, "disagree": 0}, "on_each_pair's_order": {"agree": 3, "disagree": 0}}, "PBEsol against r²SCAN": {"on_each_member's_sign": {"agree": 3, "disagree": 0}, "on_each_pair's_order": {"agree": 3, "disagree": 0}, "mean_difference": -0.26, "mean_absolute_difference_as_percent_of_the_mean_size": 7.1, "mean_absolute_difference_in_changes_between_members_as_percent_of_their_mean_size": 21.6}, "RPBE against r²SCAN": {"on_each_member's_sign": {"agree": 3, "disagree": 0}, "on_each_pair's_order": {"agree": 3, "disagree": 0}, "mean_difference": -0.347, "mean_absolute_difference_as_percent_of_the_mean_size": 9.4, "mean_absolute_difference_in_changes_between_members_as_percent_of_their_mean_size": 9.6}}}, {"quantity": "segregation energy of the lowest state, in eV (negative where it's bound)", "methods_and_checks": ["r²SCAN forms and saddles in the DFT code, from a learned potential's search, with the other methods as single points on those structures, scaled to their own lattices. They're at 0 K, with one defect in a small periodic cell. Each migration barrier counts from the lowest state in its own cell, so a boundary that binds the mover can have a higher one than the crystal and still carry more. A migration barrier leaves out the cost of forming the defect. Antisites weren't sought beside a guest, while one of the host's own defects stands for any small group that was found with that atom less or more. Too few measurements could be compared to pass or fail our migration barriers in conducting compounds. The mean error of r²SCAN was 1.56 eV for 3 loosely measured activation energies of guests in films of TiN (205% of their size, with all of ours too high). Such measurements disagree widely, and a film may have open gaps between its grains. The perfect crystal's energy, from which a segregation energy counts, is corrected to a cell of 432 sites, by r²SCAN's change there, in every method. "], "members": [{"member": "Σ3 (112)[1-10] symmetric tilt boundary", "note": "At the boundary a lone Ir vacancy's lowest route passes through antisites in r²SCAN. Those weren't sought systematically beside the guest, so the guest's barrier may be too high, and its values don't compare with that vacancy's. In the perfect crystal a lone Ir vacancy's lowest route passes through antisites in r²SCAN. Those weren't sought systematically beside the guest, so the guest's barrier may be too high, and its values don't compare with that vacancy's.", "r²SCAN": -1.15, "PBEsol": -1.07, "RPBE": -1.01}, {"member": "Σ5 (310)[001] symmetric tilt boundary", "note": "At the boundary a lone Ir vacancy's lowest route passes through antisites in r²SCAN. Those weren't sought systematically beside the guest, so the guest's barrier may be too high, and its values don't compare with that vacancy's. In the perfect crystal a lone Ir vacancy's lowest route passes through antisites in r²SCAN. Those weren't sought systematically beside the guest, so the guest's barrier may be too high, and its values don't compare with that vacancy's.", "r²SCAN": -1.12, "PBEsol": -0.86, "RPBE": -0.94}, {"member": "Σ3 (111)[1-10] symmetric tilt boundary", "note": "At the boundary a lone Ir vacancy's lowest route passes through antisites in r²SCAN. Those weren't sought systematically beside the guest, so the guest's barrier may be too high, and its values don't compare with that vacancy's. In the perfect crystal a lone Ir vacancy's lowest route passes through antisites in r²SCAN. Those weren't sought systematically beside the guest, so the guest's barrier may be too high, and its values don't compare with that vacancy's.", "r²SCAN": -2.41, "PBEsol": -2.13, "RPBE": -2.17}], "agreement": {"margin": 0.05, "all methods": {"on_each_member's_sign": {"agree": 3, "disagree": 0}, "on_each_pair's_order": {"agree": 2, "disagree": 0, "too_close_to_tell": 1}}, "PBEsol against r²SCAN": {"on_each_member's_sign": {"agree": 3, "disagree": 0}, "on_each_pair's_order": {"agree": 2, "disagree": 0, "too_close_to_tell": 1}, "mean_difference": 0.207, "mean_absolute_difference_as_percent_of_the_mean_size": 13.2, "mean_absolute_difference_in_changes_between_members_as_percent_of_their_mean_size": 15.5}, "RPBE against r²SCAN": {"on_each_member's_sign": {"agree": 3, "disagree": 0}, "on_each_pair's_order": {"agree": 2, "disagree": 0, "too_close_to_tell": 1}, "mean_difference": 0.187, "mean_absolute_difference_as_percent_of_the_mean_size": 12.0, "mean_absolute_difference_in_changes_between_members_as_percent_of_their_mean_size": 7.8}}}, {"quantity": "migration barrier in the easiest direction less the perfect crystal's, in eV", "methods_and_checks": ["r²SCAN forms and saddles in the DFT code, from a learned potential's search, with the other methods as single points on those structures, scaled to their own lattices. They're at 0 K, with one defect in a small periodic cell. Each migration barrier counts from the lowest state in its own cell, so a boundary that binds the mover can have a higher one than the crystal and still carry more. A migration barrier leaves out the cost of forming the defect. Antisites weren't sought beside a guest, while one of the host's own defects stands for any small group that was found with that atom less or more. Too few measurements could be compared to pass or fail our migration barriers in conducting compounds. The mean error of r²SCAN was 1.56 eV for 3 loosely measured activation energies of guests in films of TiN (205% of their size, with all of ours too high). Such measurements disagree widely, and a film may have open gaps between its grains."], "members": [{"member": "Σ3 (112)[1-10] symmetric tilt boundary", "note": "At the boundary a lone Ir vacancy's lowest route passes through antisites in r²SCAN. Those weren't sought systematically beside the guest, so the guest's barrier may be too high, and its values don't compare with that vacancy's. In the perfect crystal a lone Ir vacancy's lowest route passes through antisites in r²SCAN. Those weren't sought systematically beside the guest, so the guest's barrier may be too high, and its values don't compare with that vacancy's.", "r²SCAN": -0.17, "PBEsol": -0.15, "RPBE": -0.06}, {"member": "Σ5 (310)[001] symmetric tilt boundary", "note": "At the boundary a lone Ir vacancy's lowest route passes through antisites in r²SCAN. Those weren't sought systematically beside the guest, so the guest's barrier may be too high, and its values don't compare with that vacancy's. In the perfect crystal a lone Ir vacancy's lowest route passes through antisites in r²SCAN. Those weren't sought systematically beside the guest, so the guest's barrier may be too high, and its values don't compare with that vacancy's.", "r²SCAN": -1.84, "PBEsol": -2.12, "RPBE": -1.73}, {"member": "Σ3 (111)[1-10] symmetric tilt boundary", "note": "At the boundary a lone Ir vacancy's lowest route passes through antisites in r²SCAN. Those weren't sought systematically beside the guest, so the guest's barrier may be too high, and its values don't compare with that vacancy's. In the perfect crystal a lone Ir vacancy's lowest route passes through antisites in r²SCAN. Those weren't sought systematically beside the guest, so the guest's barrier may be too high, and its values don't compare with that vacancy's.", "r²SCAN": -1.69, "PBEsol": -1.62, "RPBE": -1.43}], "agreement": {"margin": 0.05, "all methods": {"on_each_member's_sign": {"agree": 3, "disagree": 0}, "on_each_pair's_order": {"agree": 3, "disagree": 0}}, "PBEsol against r²SCAN": {"on_each_member's_sign": {"agree": 3, "disagree": 0}, "on_each_pair's_order": {"agree": 3, "disagree": 0}, "mean_difference": -0.0633, "mean_absolute_difference_as_percent_of_the_mean_size": 10.0, "mean_absolute_difference_in_changes_between_members_as_percent_of_their_mean_size": 21.0}, "RPBE against r²SCAN": {"on_each_member's_sign": {"agree": 3, "disagree": 0}, "on_each_pair's_order": {"agree": 3, "disagree": 0}, "mean_difference": 0.16, "mean_absolute_difference_as_percent_of_the_mean_size": 13.0, "mean_absolute_difference_in_changes_between_members_as_percent_of_their_mean_size": 9.0}}}, {"quantity": "activation energy of that mover's dilute flux in the easiest direction less the perfect crystal's, in eV (with the segregation energy counted)", "methods_and_checks": ["r²SCAN forms and saddles in the DFT code, from a learned potential's search, with the other methods as single points on those structures, scaled to their own lattices. They're at 0 K, with one defect in a small periodic cell. Each migration barrier counts from the lowest state in its own cell, so a boundary that binds the mover can have a higher one than the crystal and still carry more. A migration barrier leaves out the cost of forming the defect. Antisites weren't sought beside a guest, while one of the host's own defects stands for any small group that was found with that atom less or more. Too few measurements could be compared to pass or fail our migration barriers in conducting compounds. The mean error of r²SCAN was 1.56 eV for 3 loosely measured activation energies of guests in films of TiN (205% of their size, with all of ours too high). Such measurements disagree widely, and a film may have open gaps between its grains. The perfect crystal's energy, from which a segregation energy counts, is corrected to a cell of 432 sites, by r²SCAN's change there, in every method. "], "members": [{"member": "Σ3 (112)[1-10] symmetric tilt boundary", "note": "At the boundary a lone Ir vacancy's lowest route passes through antisites in r²SCAN. Those weren't sought systematically beside the guest, so the guest's barrier may be too high, and its values don't compare with that vacancy's. In the perfect crystal a lone Ir vacancy's lowest route passes through antisites in r²SCAN. Those weren't sought systematically beside the guest, so the guest's barrier may be too high, and its values don't compare with that vacancy's.", "r²SCAN": -1.32, "PBEsol": -1.22, "RPBE": -1.08}, {"member": "Σ5 (310)[001] symmetric tilt boundary", "note": "At the boundary a lone Ir vacancy's lowest route passes through antisites in r²SCAN. Those weren't sought systematically beside the guest, so the guest's barrier may be too high, and its values don't compare with that vacancy's. In the perfect crystal a lone Ir vacancy's lowest route passes through antisites in r²SCAN. Those weren't sought systematically beside the guest, so the guest's barrier may be too high, and its values don't compare with that vacancy's.", "r²SCAN": -2.96, "PBEsol": -2.98, "RPBE": -2.67}, {"member": "Σ3 (111)[1-10] symmetric tilt boundary", "note": "At the boundary a lone Ir vacancy's lowest route passes through antisites in r²SCAN. Those weren't sought systematically beside the guest, so the guest's barrier may be too high, and its values don't compare with that vacancy's. In the perfect crystal a lone Ir vacancy's lowest route passes through antisites in r²SCAN. Those weren't sought systematically beside the guest, so the guest's barrier may be too high, and its values don't compare with that vacancy's.", "r²SCAN": -4.11, "PBEsol": -3.75, "RPBE": -3.6}], "agreement": {"margin": 0.05, "all methods": {"on_each_member's_sign": {"agree": 3, "disagree": 0}, "on_each_pair's_order": {"agree": 3, "disagree": 0}}, "PBEsol against r²SCAN": {"on_each_member's_sign": {"agree": 3, "disagree": 0}, "on_each_pair's_order": {"agree": 3, "disagree": 0}, "mean_difference": 0.147, "mean_absolute_difference_as_percent_of_the_mean_size": 5.7, "mean_absolute_difference_in_changes_between_members_as_percent_of_their_mean_size": 13.6}, "RPBE against r²SCAN": {"on_each_member's_sign": {"agree": 3, "disagree": 0}, "on_each_pair's_order": {"agree": 3, "disagree": 0}, "mean_difference": 0.347, "mean_absolute_difference_as_percent_of_the_mean_size": 12.4, "mean_absolute_difference_in_changes_between_members_as_percent_of_their_mean_size": 9.7}}}]}